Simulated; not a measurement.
{"formula": "Sc2Au4Zn5", "space_group": "Fmmm", "property": "Bader charges", "method": {"name": "r²SCAN, with Bader's analysis of the density", "program": "our DFT code", "known_error": "In our tests on over 100 crystals, our DFT code's and VASP's mean charges of an element differed by 0.01 e in the median, and by about 0.3 e at most, in perchlorates, where our DFT code's match a calculation with all the electrons."}, "notes": ["Sites are numbered by element in the order of the structure's list, and are given only where an element's atoms differ by 0.05 e or more.", "A Bader charge is not an oxidation state: in a salt it's usually smaller, and in an alloy it also counts how the atoms share the space.", "Our own script averages the atoms' charges, and gives any maximum of the density on a bond between two like atoms of a non-metal or metalloid to those atoms.", "Electrons between the atoms, as in an electride, count as an atom's unless the density has a maximum there.", "The values leave out spin–orbit coupling."], "values": {"mean_charges_e": {"Sc": 1.66, "Au": -1.01, "Zn": 0.15}, "charges_of_unlike_sites_e": {"Zn1": 0.05, "Zn2": -0.01, "Zn3": 0.35}, "mean_basin_volumes_Å3": {"Sc": 12.4, "Au": 23.6, "Zn": 15.3}}, "structure": {"cell": {"a": 5.134, "b": 8.692, "c": 17.543}, "sites": [["Sc", "8i", 0, 0, 0.3866], ["Au", "16m", 0, 0.1632, 0.1298], ["Zn", "4a", 0, 0, 0], ["Zn", "8e", 0.25, 0.25, 0], ["Zn", "8f", 0.25, 0.25, 0.25]], "relaxed_in": "r²SCAN", "starting_structure": "a guess, made by putting other elements into a known structure and scaling its cell"}, "ground_state": {"method": "r²SCAN", "program": "our DFT code", "energy_above_hull_meV_per_atom": 49, "magnetic_order": "none"}, "run_times": {"this_property": ["Our DFT code, r²SCAN single point with Bader charges (11 atoms, 448 k-points): 36 s on 4 vCPUs (AMD EPYC)."]}}